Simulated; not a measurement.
{"formula": "Ag2SiTe3", "space_group": "Cc", "property": "effective masses", "method": {"name": "r²SCAN+rVV10 without spin–orbit coupling or phonons, as the bare bands' conductivity masses, averaged over each edge's carriers at 300 K", "program": "The DFT code and BoltzTraP2 26.3.1", "known_error": "In our tests against HSE06 with spin–orbit coupling, r²SCAN's mean masses were 8% off for the electrons of 12 semiconductors and 13% off for the holes of nine, which were mostly too light."}, "notes": ["A carrier's mass is the harmonic mean over directions.", "The distance to the next band is the least at one k-point, among the states within 0.1 eV of the edge.", "Spin–orbit coupling on its heavy atoms can change the masses markedly.", "The remaining notes are on the crystal's structure and ground state.", "r²SCAN+rVV10 puts Cu's and Ag's filled d levels too high, so such a compound's gap is typically 0.6 to 1.1 eV too narrow, and can close.", "With spin–orbit coupling a gap in r²SCAN+rVV10 is usually too narrow, so it needn't be nearer the real one than the gap without."], "structure": {"cell": {"a": 7.431, "b": 13.48, "c": 7.399, "beta": 105.87}, "sites": [["Ag", "4a", 0, 0.0958, 0], ["Ag", "4a", 0.0325, 0.2654, 0.5385], ["Si", "4a", 0.0421, 0.42, 0.0421], ["Te", "4a", 0.3884, 0.4161, 0.1143], ["Te", "4a", 0.3988, 0.0695, 0.1777], ["Te", "4a", 0.4135, 0.2321, 0.6507]], "relaxed_in": "r²SCAN+rVV10", "starting_structure": "a guess, made by putting other elements into another crystal's structure, and relaxing or resizing it with learned potentials"}, "values": {"electron_mass_mₑ": 0.14, "electron_masses_by_direction_mₑ": {"at 4° from c": 0.1, "at 4° from the normal to the bc plane": 0.16, "along b": 0.17}, "electron_density_of_states_mass_mₑ": 0.13, "effective_density_of_conduction_states_at_300_K_per_cm3": 1.1e+18, "conduction_bottom_at": "Γ", "distance_to_the_next_conduction_band_eV": 0.58, "hole_mass_mₑ": 0.5, "hole_masses_by_direction_mₑ": {"at 8° from the normal to the ab plane": 0.22, "along b": 0.94, "at 8° from a": 2.9}, "hole_density_of_states_mass_mₑ": 1.2, "effective_density_of_valence_states_at_300_K_per_cm3": 3.1e+19, "valence_top_at": "Γ", "distance_to_the_next_valence_band_eV": 0.07}, "ground_state": {"method": "r²SCAN+rVV10", "program": "dft", "energy_above_hull_meV_per_atom": 21, "magnetic_order": "none"}, "notes_on_the_results": {"notes": ["The remaining notes are on the crystal's structure and ground state.", "Another structure of this formula, one built by analogy with a form of Ag₂SiS₃, in space group P2_1/c, lies 6 meV per atom below the crystal."]}, "run_times": {"this_property": ["r²SCAN+rVV10 single point with band energies, 6 runs (12 atoms, 80 k-points): from 10 s (bands at 52 k-points) to 47 s (bands at 320 k-points) on 16 vCPUs (AMD EPYC), summing to 3.2 min.", "BoltzTraP2, band interpolation and Boltzmann transport (12 atoms, 4 bands, 767 irreducible k-points): 29 s on 4 vCPUs (AMD EPYC).", "Together these used 53 vCPU-minutes."]}}